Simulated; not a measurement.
{"formula": "La2P3N7", "space_group": "C2/c", "property": "infrared spectrum", "method": {"name": "r²SCAN, from the harmonic vibrations at Γ and the Born charges", "program": "dft", "known_error": "In our tests of r²SCAN on 200 measured infrared and Raman lines of 41 crystals, half of the frequencies were within 1.6% and nine in ten within 7%, soft ones worst, but no intensity was compared with a measurement."}, "notes": ["By symmetry, the optical modes are 17Ag + 19Bg, seen in Raman spectra alone; and 16Au + 17Bu, seen in infrared spectra alone.", "Only a few kinds of bond are examined in naming a mode's motion, so it may also stretch others.", "The lines are at their harmonic, transverse frequencies. Stability away from Γ wasn't calculated. Intensities are areas, averaged over directions and for a mole of the formula as it's written. A relative one has the largest as 100, and is null where symmetry forbids the line. Brackets give the direction of the field that is absorbed. Only the main shares of the kinetic energy are given.", "The remaining notes are on the crystal's structure and ground state.", "The gap in r²SCAN is typically 20 to 30% too narrow, by our tests."], "caution": "Some of these results are doubtful; see the notes after them.", "structure": {"cell": {"a": 7.851, "b": 10.39, "c": 7.82, "beta": 111.1}, "sites": [["La", "8f", 0.2264, 0.042, 0.4787], ["P", "4e", 0, 0.7436, 0.25], ["P", "8f", 0.1145, 0.273, 0.1338], ["N", "4e", 0, 0.3445, 0.25], ["N", "8f", 0.0293, 0.3472, 0.9303], ["N", "8f", 0.107, 0.1212, 0.1336], ["N", "8f", 0.177, 0.163, 0.7713]], "relaxed_in": "r²SCAN", "starting_structure": "a guess, made by putting other elements into another crystal's structure, and relaxing or resizing it with learned potentials"}, "values": {"infrared_active_lines": 33, "strongest_line_cm-1": 913, "its_intensity_km_per_mol": 2932, "total_intensity_km_per_mol": 16712, "highest_polar_longitudinal_frequency_cm-1": 1164, "lines": [{"frequency_cm-1": 107, "symmetry": "Ag", "relative_intensity": null, "raman_active": true, "kinetic_energy": "La 99%"}, {"frequency_cm-1": 108, "symmetry": "Au (∥ b)", "relative_intensity": 0, "raman_active": false, "kinetic_energy": "La 98%"}, {"frequency_cm-1": 116, "symmetry": "Bg", "relative_intensity": null, "raman_active": true, "kinetic_energy": "La 85%"}, {"frequency_cm-1": 122, "symmetry": "Bu (⊥ b)", "relative_intensity": 0, "raman_active": false, "kinetic_energy": "La 96%"}, {"frequency_cm-1": 130, "symmetry": "Bg", "relative_intensity": null, "raman_active": true, "kinetic_energy": "La 91%"}, {"frequency_cm-1": 133, "symmetry": "Ag", "relative_intensity": null, "raman_active": true, "kinetic_energy": "La 99%"}, {"frequency_cm-1": 153, "symmetry": "Ag", "relative_intensity": null, "raman_active": true, "kinetic_energy": "La 91%"}, {"frequency_cm-1": 156, "symmetry": "Bg", "relative_intensity": null, "raman_active": true, "kinetic_energy": "La 88%"}, {"frequency_cm-1": 157, "symmetry": "Bu (⊥ b)", "relative_intensity": 14, "raman_active": false, "kinetic_energy": "La 41%, P 32%, N 27%"}, {"frequency_cm-1": 164, "symmetry": "Bu (⊥ b)", "relative_intensity": 14, "raman_active": false, "kinetic_energy": "La 40%, P 32%, N 29%"}, {"frequency_cm-1": 170, "symmetry": "Au (∥ b)", "relative_intensity": 0, "raman_active": false, "kinetic_energy": "La 98%"}, {"frequency_cm-1": 175, "symmetry": "Bg", "relative_intensity": null, "raman_active": true, "kinetic_energy": "N 48%, La 26%, P 25%"}, {"frequency_cm-1": 228, "symmetry": "Au (∥ b)", "relative_intensity": 29, "raman_active": false, "kinetic_energy": "La 40%, N 37%, P 24%"}, {"frequency_cm-1": 238, "symmetry": "Ag", "relative_intensity": null, "raman_active": true, "kinetic_energy": "N 80%, P 19%"}, {"frequency_cm-1": 249, "symmetry": "Bg", "relative_intensity": null, "raman_active": true, "kinetic_energy": "P 51%, N 45%"}, {"frequency_cm-1": 253, "symmetry": "Ag", "relative_intensity": null, "raman_active": true, "kinetic_energy": "N 72%, P 27%"}, {"frequency_cm-1": 260, "symmetry": "Bu (⊥ b)", "relative_intensity": 0, "raman_active": false, "kinetic_energy": "N 94%"}, {"frequency_cm-1": 280, "symmetry": "Ag", "relative_intensity": null, "raman_active": true, "kinetic_energy": "N 56%, P 36%"}, {"frequency_cm-1": 295, "symmetry": "Au (∥ b)", "relative_intensity": 0, "raman_active": false, "kinetic_energy": "N 74%, P 25%"}, {"frequency_cm-1": 301, "symmetry": "Bg", "relative_intensity": null, "raman_active": true, "kinetic_energy": "N 72%, P 27%"}, {"frequency_cm-1": 316, "symmetry": "Au (∥ b)", "relative_intensity": 1, "raman_active": false, "kinetic_energy": "N 73%, P 26%"}, {"frequency_cm-1": 328, "symmetry": "Bg", "relative_intensity": null, "raman_active": true, "kinetic_energy": "P 50%, N 47%"}, {"frequency_cm-1": 329, "symmetry": "Ag", "relative_intensity": null, "raman_active": true, "kinetic_energy": "N 62%, P 38%"}, {"frequency_cm-1": 331, "symmetry": "Bu (⊥ b)", "relative_intensity": 6, "raman_active": false, "kinetic_energy": "N 66%, P 31%"}, {"frequency_cm-1": 351, "symmetry": "Bg", "relative_intensity": null, "raman_active": true, "kinetic_energy": "N 95%"}, {"frequency_cm-1": 355, "symmetry": "Bu (⊥ b)", "relative_intensity": 6, "raman_active": false, "kinetic_energy": "N 90%"}, {"frequency_cm-1": 377, "symmetry": "Bg", "relative_intensity": null, "raman_active": true, "kinetic_energy": "N 95%"}, {"frequency_cm-1": 378, "symmetry": "Au (∥ b)", "relative_intensity": 0, "raman_active": false, "kinetic_energy": "P 51%, N 49%"}, {"frequency_cm-1": 391, "symmetry": "Ag", "relative_intensity": null, "raman_active": true, "kinetic_energy": "N 74%, P 24%"}, {"frequency_cm-1": 424, "symmetry": "Bu (⊥ b)", "relative_intensity": 13, "raman_active": false, "kinetic_energy": "N 75%, P 24%"}, {"frequency_cm-1": 428, "symmetry": "Au (∥ b)", "relative_intensity": 0, "raman_active": false, "kinetic_energy": "N 92%"}, {"frequency_cm-1": 444, "symmetry": "Bg", "relative_intensity": null, "raman_active": true, "kinetic_energy": "N 56%, P 44%"}, {"frequency_cm-1": 459, "symmetry": "Bg", "relative_intensity": null, "raman_active": true, "kinetic_energy": "N 51%, P 48%"}, {"frequency_cm-1": 480, "symmetry": "Au (∥ b)", "relative_intensity": 0, "raman_active": false, "kinetic_energy": "N 89%"}, {"frequency_cm-1": 480, "symmetry": "Bu (⊥ b)", "relative_intensity": 49, "raman_active": false, "kinetic_energy": "N 74%, P 26%"}, {"frequency_cm-1": 487, "symmetry": "Ag", "relative_intensity": null, "raman_active": true, "kinetic_energy": "N 90%"}, {"frequency_cm-1": 496, "symmetry": "Bu (⊥ b)", "relative_intensity": 52, "raman_active": false, "kinetic_energy": "N 58%, P 42%"}, {"frequency_cm-1": 522, "symmetry": "Ag", "relative_intensity": null, "raman_active": true, "kinetic_energy": "N 50%, P 50%"}, {"frequency_cm-1": 559, "symmetry": "Au (∥ b)", "relative_intensity": 0, "raman_active": false, "kinetic_energy": "N 66%, P 33%"}, {"frequency_cm-1": 599, "symmetry": "Bu (⊥ b)", "relative_intensity": 7, "raman_active": false, "kinetic_energy": "N 64%, P 36%"}, {"frequency_cm-1": 608, "symmetry": "Bu (⊥ b)", "relative_intensity": 5, "raman_active": false, "kinetic_energy": "N 59%, P 41%"}, {"frequency_cm-1": 610, "symmetry": "Au (∥ b)", "relative_intensity": 0, "raman_active": false, "kinetic_energy": "N 62%, P 37%"}, {"frequency_cm-1": 610, "symmetry": "Bg", "relative_intensity": null, "raman_active": true, "kinetic_energy": "N 98%"}, {"frequency_cm-1": 628, "symmetry": "Ag", "relative_intensity": null, "raman_active": true, "kinetic_energy": "N 95%"}, {"frequency_cm-1": 643, "symmetry": "Bg", "relative_intensity": null, "raman_active": true, "kinetic_energy": "P 57%, N 42%"}, {"frequency_cm-1": 685, "symmetry": "Ag", "relative_intensity": null, "raman_active": true, "kinetic_energy": "P 60%, N 40%"}, {"frequency_cm-1": 688, "symmetry": "Au (∥ b)", "relative_intensity": 0, "raman_active": false, "kinetic_energy": "N 81%, P 19%", "motion": "stretches P–N"}, {"frequency_cm-1": 708, "symmetry": "Bu (⊥ b)", "relative_intensity": 4, "raman_active": false, "kinetic_energy": "N 73%, P 27%", "motion": "stretches P–N"}, {"frequency_cm-1": 713, "symmetry": "Au (∥ b)", "relative_intensity": 2, "raman_active": false, "kinetic_energy": "N 58%, P 42%", "motion": "stretches P–N"}, {"frequency_cm-1": 722, "symmetry": "Bg", "relative_intensity": null, "raman_active": true, "kinetic_energy": "N 84%, P 16%", "motion": "stretches P–N"}, {"frequency_cm-1": 736, "symmetry": "Bu (⊥ b)", "relative_intensity": 28, "raman_active": false, "kinetic_energy": "P 61%, N 39%", "motion": "stretches P–N"}, {"frequency_cm-1": 749, "symmetry": "Ag", "relative_intensity": null, "raman_active": true, "kinetic_energy": "N 80%, P 20%"}, {"frequency_cm-1": 769, "symmetry": "Bg", "relative_intensity": null, "raman_active": true, "kinetic_energy": "P 66%, N 34%", "motion": "stretches P–N"}, {"frequency_cm-1": 819, "symmetry": "Au (∥ b)", "relative_intensity": 33, "raman_active": false, "kinetic_energy": "N 62%, P 38%", "motion": "stretches P–N"}, {"frequency_cm-1": 819, "symmetry": "Ag", "relative_intensity": null, "raman_active": true, "kinetic_energy": "P 52%, N 48%", "motion": "stretches P–N"}, {"frequency_cm-1": 890, "symmetry": "Bu (⊥ b)", "relative_intensity": 86, "raman_active": false, "kinetic_energy": "N 75%, P 25%", "motion": "stretches P–N"}, {"frequency_cm-1": 891, "symmetry": "Bg", "relative_intensity": null, "raman_active": true, "kinetic_energy": "N 79%, P 21%", "motion": "stretches P–N"}, {"frequency_cm-1": 913, "symmetry": "Bu (⊥ b)", "relative_intensity": 100, "raman_active": false, "kinetic_energy": "N 79%, P 21%", "motion": "stretches P–N"}, {"frequency_cm-1": 918, "symmetry": "Bg", "relative_intensity": null, "raman_active": true, "kinetic_energy": "N 79%, P 21%", "motion": "stretches P–N"}, {"frequency_cm-1": 921, "symmetry": "Ag", "relative_intensity": null, "raman_active": true, "kinetic_energy": "N 86%", "motion": "stretches P–N"}, {"frequency_cm-1": 1004, "symmetry": "Au (∥ b)", "relative_intensity": 18, "raman_active": false, "kinetic_energy": "N 78%, P 22%", "motion": "stretches P–N"}, {"frequency_cm-1": 1019, "symmetry": "Bu (⊥ b)", "relative_intensity": 0, "raman_active": false, "kinetic_energy": "N 67%, P 33%", "motion": "stretches P–N"}, {"frequency_cm-1": 1021, "symmetry": "Bg", "relative_intensity": null, "raman_active": true, "kinetic_energy": "N 69%, P 31%", "motion": "stretches P–N"}, {"frequency_cm-1": 1029, "symmetry": "Ag", "relative_intensity": null, "raman_active": true, "kinetic_energy": "N 90%", "motion": "stretches P–N"}, {"frequency_cm-1": 1029, "symmetry": "Au (∥ b)", "relative_intensity": 1, "raman_active": false, "kinetic_energy": "N 85%", "motion": "stretches P–N"}, {"frequency_cm-1": 1053, "symmetry": "Ag", "relative_intensity": null, "raman_active": true, "kinetic_energy": "N 71%, P 29%", "motion": "stretches P–N"}, {"frequency_cm-1": 1055, "symmetry": "Au (∥ b)", "relative_intensity": 99, "raman_active": false, "kinetic_energy": "N 71%, P 29%", "motion": "stretches P–N"}, {"frequency_cm-1": 1076, "symmetry": "Bu (⊥ b)", "relative_intensity": 0, "raman_active": false, "kinetic_energy": "N 87%", "motion": "stretches P–N"}, {"frequency_cm-1": 1079, "symmetry": "Bg", "relative_intensity": null, "raman_active": true, "kinetic_energy": "N 85%", "motion": "stretches P–N"}]}, "ground_state": {"method": "r²SCAN", "program": "dft", "energy_above_hull_meV_per_atom": 0, "magnetic_order": "none"}, "notes_on_the_results": {"notes": ["The second strongest line, at 1055 cm⁻¹, is 99% as strong as the strongest, so a small error could make them change places.", "The Born charges, as means over directions and each element's atoms, are 4.14 for La, 3.76 for P and −2.79 for N. A line's dipole needn't follow from the mean Born charges, since their principal values run from 2.99 to 4.68 for P and from −3.85 to −2.21 for N."]}, "run_times": {"this_property": ["r²SCAN DFPT Γ-point phonons, permittivity and Born charges with their ground state (24 atoms, 36 k-points, further k-points of its own for the field's response): 36 s on 16 vCPUs (Intel Xeon)."]}}